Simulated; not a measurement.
{"subject": "Diffusion of Ir's own atoms along the Σ3 (111)[1-10] symmetric tilt boundary of Ir (fcc)", "series": ["Solutes and the host's own atoms diffusing along the Σ3 (111)[1-10] symmetric tilt boundary of Ir (fcc), in which the moving element changes", "Diffusion of the host's own atoms along grain boundaries of Ir (fcc), in which the boundary changes", "Diffusion of the host's own atoms along the Σ3 (111)[1-10] symmetric tilt boundary of metals, in which the host changes"], "method": "Plane-wave PAW r²SCAN, at a cutoff of 570 eV, with no spin–orbit coupling, zero-point energy, tunnelling or entropy. The periodic cell has 144 sites and one defect, 9.4 Å from its images. Its size is fixed, as are the atoms at its second boundary, 13.3 Å away. The perfect crystal's cell has 108 sites, and meshes that are about as dense. A learned potential proposed the defect's forms and the hops between them, some of several atoms at once, within about 4.5 Å of the boundary. An optimiser of ours then relaxed on r²SCAN's forces the forms that might be lowest, and the forms and saddles of the lowest routes, aiming at 0.03 eV/Å, on 6 k-points and with a Gaussian smearing of 0.25 eV. Those runs had no spin. Each relaxed hop was traced from end to end, in steps that move no atom by more than about 1 Å, so a short one may have no points but its ends and its top. No frequencies were calculated. Each energy is a single point on 30 k-points, with a search for lower electronic states, extrapolated from a smearing of 0.15 eV. There the program solves a few k-points and interpolates to the rest, and the search's trials take a coarser mesh. The other methods are such single points on r²SCAN's deciding structures, on 30 k-points, scaled to their own volume of Ir: PBEsol (330 eV, lengths × 0.9959) and RPBE (330 eV, lengths × 1.011). Lengths, charges and moments are r²SCAN's. A route is a chain of hops that carries the defect on without end, at least partly along the named direction, and its migration barrier is its highest point over that defect's lowest form. An activation energy adds the cost of forming that defect, with the host's atoms taken from or given to the perfect crystal.", "known_errors": "In random cases without a gap, a second search, twice as hard and on another potential, changed the easiest direction's value by 0.03 eV on average (2% of the mean value), and by over 0.1 eV in 4 of 32, and the other direction's by 0.02 eV on average (1% of the mean value), and by over 0.1 eV in 3 of 32. In tests, mostly of metals' grain boundaries, a new search in a cell of about twice the area changed the easiest direction's value by 0.15 eV on average (8% of the mean value), and by over 0.1 eV in 7 of 12, and the other direction's by 0.13 eV on average (6% of the mean value), and by over 0.1 eV in 3 of 11. One ordered boundary or interface at 0 K isn't a real one, which is more disordered and has many routes.", "lab_check": "This sort missed its lab check, of activation energies in metals. Differences between guests in one metal were off by 0.41 eV, or 148% of their measured size. Differences between metals' self-diffusion were off by 0.50 eV, or 54% of their measured size. Most guests' measurements are of the triple product, which includes segregation, and were compared with the route's top over the guest in the perfect crystal. The median of three of our higher-energy boundaries stood for a polycrystal. Each was taken in its easiest direction, though a real polycrystal needs the harder ones too.", "clean_boundary": {"method": "r²SCAN", "crystal": "fcc", "sigma": 3, "disorientation_deg": 60.0, "excess_volume_A": 0.0, "work_of_separation_J_m2": 4.87, "roomiest_hole_radius_A": 1.93, "roomiest_hole_radius_in_the_bulk_A": 1.92, "repeat_in_coincidence_cells": 1, "found_by": "A search of 3,887 trials on interatomic potentials, ranked by the learned PET-MAD, varied the grains' slide, the boundary's number of atoms and its repeat, at the crystal's composition. r²SCAN relaxed the lowest candidates, and this is the lowest of those that ended soundly, or the simplest that ties with it."}, "in_the_perfect_crystal": [{"defect": "the Ir vacancy", "searched": {"PET-MAD": {"starts": 5, "forms": 1, "paths": 1}, "r²SCAN": {"forms": 1, "paths": 1}}, "forms": [{"form": "A", "emptiest_Ir_site_before_it_was_emptied": {"neighbours_A": {"Ir": [2.72, 2.72, 2.72, 2.72, 2.72, 2.72, 2.72, 2.72, 2.72, 2.72, 2.72, 2.72]}, "next_atom_beyond_those_A": 3.84, "Voronoi_volume_A3": 14.2}, "nearest_atom_to_that_site_now_A": 2.68, "over_the_lowest_form_eV": {"r²SCAN": 0.0}}], "formation_energy_eV": {"r²SCAN": 1.67, "PBEsol": 1.91, "RPBE": 1.58}, "main_hops": [{"hop": 1, "between_forms": ["A", "A"], "atoms_that_move_A": [["Ir", 2.64]], "Ir_at_the_top": {"neighbours_A": {"Ir": [2.49, 2.49, 2.49, 2.49, 2.9, 2.9, 2.9, 2.91]}, "next_atom_beyond_those_A": 3.6, "Voronoi_volume_A3": 17.7, "Bader_charge_e": 0.09}, "top_over_its_two_ends_eV": {"r²SCAN": [2.66, 2.66]}, "top_over_the_lowest_form_eV": {"r²SCAN": 2.66}}], "lowest_route_in_any_direction": {"hops_in_a_repeat": 1, "repeat_A": 2.72, "highest_hop": 1, "migration_barrier_eV": {"r²SCAN": 2.66, "PBEsol": 2.8, "RPBE": 2.49}}}, {"defect": "the Ir interstitial", "searched": {"PET-MAD": {"starts": 36, "forms": 2, "paths": 62}, "r²SCAN": {"forms": 2, "paths": 1}}, "forms": [{"form": "A", "Ir_atom_farthest_off_a_site": {"neighbours_A": {"Ir": [2.2, 2.39, 2.39, 2.4, 2.4, 2.76, 2.89, 2.91, 2.91, 2.93]}, "next_atom_beyond_those_A": 3.8, "Voronoi_volume_A3": 12.7, "from_the_nearest_Ir_site_A": 1.1, "Bader_charge_e": -0.03}, "host_atoms_well_off_their_sites": 2, "over_the_lowest_form_eV": {"r²SCAN": 0.0}}, {"form": "B", "Ir_atom_farthest_off_a_site": {"neighbours_A": {"Ir": [2.22, 2.22, 2.22, 2.22]}, "next_atom_beyond_those_A": 3.19, "Voronoi_volume_A3": 13.6, "from_the_nearest_Ir_site_A": 1.66, "Bader_charge_e": 0.2}, "host_atoms_well_off_their_sites": 1, "over_the_lowest_form_eV": {"r²SCAN": 1.78}}], "formation_energy_eV": {"r²SCAN": 9.38, "PBEsol": 9.79, "RPBE": 8.62}, "main_hops": [{"hop": 1, "between_forms": ["A", "A"], "atoms_that_move_A": [["Ir", 1.17], ["Ir", 0.82], ["Ir", 0.81]], "Ir_at_the_top": {"neighbours_A": {"Ir": [2.23, 2.32, 2.36, 2.36, 2.41, 2.56]}, "next_atom_beyond_those_A": 2.98, "Voronoi_volume_A3": 12.6, "Bader_charge_e": 0.02}, "top_over_its_two_ends_eV": {"r²SCAN": [0.09, 0.09]}, "top_over_the_lowest_form_eV": {"r²SCAN": 0.09}}], "lowest_route_in_any_direction": {"hops_in_a_repeat": 2, "repeat_A": 3.84, "highest_hop": 1, "migration_barrier_eV": {"r²SCAN": 0.09, "PBEsol": 0.12, "RPBE": 0.1}}}], "at_the_boundary": [{"defect": "the Ir vacancy", "searched": {"PET-MAD": {"starts": 15, "forms": 3, "paths": 5}, "r²SCAN": {"forms": 3, "paths": 1}}, "forms": [{"form": "A", "emptiest_Ir_site_before_it_was_emptied": {"height_A": 0.0, "neighbours_A": {"Ir": [2.72, 2.72, 2.72, 2.72, 2.72, 2.72, 2.73, 2.73, 2.73, 2.73, 2.73, 2.73]}, "next_atom_beyond_those_A": 3.85, "Voronoi_volume_A3": 14.3}, "nearest_atom_to_that_site_now_A": 2.67, "over_the_lowest_form_eV": {"r²SCAN": 0.0}}, {"form": "B", "emptiest_Ir_site_before_it_was_emptied": {"height_A": 2.23, "neighbours_A": {"Ir": [2.71, 2.71, 2.71, 2.72, 2.72, 2.72, 2.72, 2.72, 2.72, 2.73, 2.73, 2.73]}, "next_atom_beyond_those_A": 3.84, "Voronoi_volume_A3": 14.2}, "nearest_atom_to_that_site_now_A": 2.66, "over_the_lowest_form_eV": {"r²SCAN": 0.1}}, {"form": "C", "emptiest_Ir_site_before_it_was_emptied": {"height_A": 4.44, "neighbours_A": {"Ir": [2.71, 2.71, 2.71, 2.72, 2.72, 2.72, 2.72, 2.72, 2.72, 2.72, 2.72, 2.72]}, "next_atom_beyond_those_A": 3.84, "Voronoi_volume_A3": 14.2}, "nearest_atom_to_that_site_now_A": 2.66, "over_the_lowest_form_eV": {"r²SCAN": 0.28}}], "formation_energy_eV": {"r²SCAN": 1.36, "PBEsol": 1.61, "RPBE": 1.3}, "main_hops": [{"hop": 1, "between_forms": ["A", "A"], "atoms_that_move_A": [["Ir", 2.65]], "Ir_at_the_top": {"height_A": 0.0, "neighbours_A": {"Ir": [2.41, 2.49, 2.49, 2.54, 2.86, 2.86, 2.87, 2.87]}, "next_atom_beyond_those_A": 3.49, "Voronoi_volume_A3": 17.5, "Bader_charge_e": 0.08}, "top_over_its_two_ends_eV": {"r²SCAN": [2.24, 2.24]}, "top_over_the_lowest_form_eV": {"r²SCAN": 2.24}}], "lowest_route_along_[1-10]": {"hops_in_a_repeat": 1, "repeat_A": {"[1-10]": 2.72, "[11-2]": 0.0}, "highest_hop": 1, "migration_barrier_eV": {"r²SCAN": 2.24, "PBEsol": 2.35, "RPBE": 2.09}}, "lowest_route_along_[11-2]": {"hops_in_a_repeat": 1, "repeat_A": {"[1-10]": 1.36, "[11-2]": 2.35}, "highest_hop": 1, "migration_barrier_eV": {"r²SCAN": 2.24, "PBEsol": 2.35, "RPBE": 2.09}}}, {"defect": "the Ir interstitial", "searched": {"PET-MAD": {"starts": 45, "forms": 4, "paths": 185}, "r²SCAN": {"forms": 3, "paths": 2}}, "forms": [{"form": "A", "Ir_atom_farthest_off_a_site": {"height_A": 1.41, "neighbours_A": {"Ir": [2.22, 2.36, 2.36, 2.43, 2.43]}, "next_atom_beyond_those_A": 2.73, "Voronoi_volume_A3": 12.8, "from_the_nearest_Ir_site_A": 1.17, "Bader_charge_e": -0.03}, "host_atoms_well_off_their_sites": 2, "over_the_lowest_form_eV": {"r²SCAN": 0.0}}, {"form": "B", "Ir_atom_farthest_off_a_site": {"height_A": 3.69, "neighbours_A": {"Ir": [2.21, 2.38, 2.38, 2.42, 2.42]}, "next_atom_beyond_those_A": 2.77, "Voronoi_volume_A3": 12.8, "from_the_nearest_Ir_site_A": 1.11, "Bader_charge_e": -0.04}, "host_atoms_well_off_their_sites": 2, "over_the_lowest_form_eV": {"r²SCAN": 0.04}}, {"form": "C", "Ir_atom_farthest_off_a_site": {"height_A": 0.75, "neighbours_A": {"Ir": [2.22, 2.32, 2.37, 2.44, 2.53, 2.69, 2.75, 2.85]}, "next_atom_beyond_those_A": 3.22, "Voronoi_volume_A3": 13.0, "from_the_nearest_Ir_site_A": 1.14, "Bader_charge_e": -0.01}, "host_atoms_well_off_their_sites": 2, "over_the_lowest_form_eV": {"r²SCAN": 0.33}}], "formation_energy_eV": {"r²SCAN": 9.1, "PBEsol": 9.52, "RPBE": 8.37}, "main_hops": [{"hop": 1, "between_forms": ["B", "B"], "atoms_that_move_A": [["Ir", 1.23], ["Ir", 0.83], ["Ir", 0.83]], "Ir_at_the_top": {"height_A": 5.56, "neighbours_A": {"Ir": [2.25, 2.27, 2.35, 2.37, 2.5, 2.53]}, "next_atom_beyond_those_A": 2.91, "Voronoi_volume_A3": 12.6, "Bader_charge_e": 0.01}, "top_over_its_two_ends_eV": {"r²SCAN": [0.13, 0.13]}, "top_over_the_lowest_form_eV": {"r²SCAN": 0.17}}, {"hop": 2, "between_forms": ["B", "A"], "atoms_that_move_A": [["Ir", 1.1]], "Ir_at_the_top": {"height_A": 3.28, "neighbours_A": {"Ir": [2.25, 2.25, 2.36, 2.38, 2.54, 2.54, 2.83, 2.88]}, "next_atom_beyond_those_A": 3.33, "Voronoi_volume_A3": 12.6, "Bader_charge_e": 0.01}, "top_over_its_two_ends_eV": {"r²SCAN": [0.15, 0.19]}, "top_over_the_lowest_form_eV": {"r²SCAN": 0.19}}], "lowest_route_along_[1-10]": {"hops_in_a_repeat": 3, "repeat_A": {"[1-10]": 2.72, "[11-2]": 4.71}, "highest_hop": 2, "migration_barrier_eV": {"r²SCAN": 0.19, "PBEsol": 0.2, "RPBE": 0.18}}, "lowest_route_along_[11-2]": {"hops_in_a_repeat": 3, "repeat_A": {"[1-10]": 2.72, "[11-2]": 4.71}, "highest_hop": 2, "migration_barrier_eV": {"r²SCAN": 0.19, "PBEsol": 0.2, "RPBE": 0.18}}}], "result": {"in the perfect crystal": {"carried_in_r²SCAN_by": "the Ir vacancy", "activation_energy_eV": {"r²SCAN": 4.33, "PBEsol": 4.71, "RPBE": 4.07}}, "along [1-10]": {"carried_in_r²SCAN_by": "the Ir vacancy", "activation_energy_eV": {"r²SCAN": 3.6, "PBEsol": 3.96, "RPBE": 3.39}}, "along [11-2]": {"carried_in_r²SCAN_by": "the Ir vacancy", "activation_energy_eV": {"r²SCAN": 3.6, "PBEsol": 3.96, "RPBE": 3.39}}, "easiest_direction_less_the_perfect_crystal_eV": {"r²SCAN": -0.72, "PBEsol": -0.74, "RPBE": -0.68}, "agreement": "The methods agree on the sign. In r²SCAN, PBEsol and RPBE the activation energy is lower along the boundary. They span 0.06 eV, or 8% of the largest.", "log10_rates": {"about": "The common logarithm of (kT/h) exp(−E/kT), per second, with that activation energy as E. The prefactor is assumed, and entropies and correlation are left out, so it may be off by a few powers of ten.", "at_100_C": {"easiest direction": {"r²SCAN": -35.7, "PBEsol": -40.6, "RPBE": -32.9, "spread": 7.7}, "perfect crystal": {"r²SCAN": -45.6, "PBEsol": -50.7, "RPBE": -42.1, "spread": 8.6}}, "at_400_C": {"easiest direction": {"r²SCAN": -13.8, "PBEsol": -16.5, "RPBE": -12.2, "spread": 4.3}, "perfect crystal": {"r²SCAN": -19.3, "PBEsol": -22.1, "RPBE": -17.3, "spread": 4.8}}}}, "structures": {"of": "the Ir vacancy, at the boundary, relaxed in r²SCAN", "cell_A": [[8.1564, -4.7091, 0.0], [8.1564, 4.7091, 0.0], [0.0, 0.0, 26.646]], "boundary_at_z_A": 13.32, "symbols": "Ir Ir Ir Ir Ir Ir Ir Ir Ir Ir Ir Ir Ir Ir Ir Ir Ir Ir Ir Ir Ir Ir Ir Ir Ir Ir Ir Ir Ir Ir Ir Ir Ir Ir Ir Ir Ir Ir Ir Ir Ir Ir Ir Ir Ir Ir Ir Ir Ir Ir Ir Ir Ir Ir Ir Ir Ir Ir Ir Ir Ir Ir Ir Ir Ir Ir Ir Ir Ir Ir Ir Ir Ir Ir Ir Ir Ir Ir Ir Ir Ir Ir Ir Ir Ir Ir Ir Ir Ir Ir Ir Ir Ir Ir Ir Ir Ir Ir Ir Ir Ir Ir Ir Ir Ir Ir Ir Ir Ir Ir Ir Ir Ir Ir Ir Ir Ir Ir Ir Ir Ir Ir Ir Ir Ir Ir Ir Ir Ir Ir Ir Ir Ir Ir Ir Ir Ir Ir Ir Ir Ir Ir Ir", "lowest_form_A": [[0.68, 1.18, 0.0], [3.4, 1.18, 0.0], [4.76, 3.53, 0.0], [4.76, -1.18, 0.0], [6.12, 1.18, 0.0], [7.48, 3.53, 0.0], [7.48, -1.18, 0.0], [8.84, 1.18, 0.0], [10.2, 3.53, 0.0], [10.2, -1.18, 0.0], [11.56, 1.18, 0.0], [14.27, 1.18, 0.0], [2.04, 0.39, 2.23], [2.04, 1.96, 4.44], [0.68, 1.18, 6.67], [2.04, 0.39, 8.9], [2.02, 1.95, 11.14], [2.02, 1.95, 15.51], [2.04, 0.39, 17.75], [0.68, 1.18, 19.97], [2.04, 1.96, 22.2], [2.04, 0.39, 24.42], [4.76, 0.39, 2.24], [4.76, 1.96, 4.45], [3.4, 1.18, 6.67], [4.76, 0.4, 8.9], [4.76, 1.97, 11.11], [3.37, 1.17, 13.32], [4.76, 1.97, 15.54], [4.76, 0.4, 17.75], [3.4, 1.18, 19.98], [4.76, 1.96, 22.2], [4.76, 0.39, 24.41], [6.12, 2.75, 2.23], [6.12, 4.32, 4.45], [4.75, 3.53, 6.68], [6.12, 2.75, 8.9], [6.14, 4.33, 11.12], [4.77, 3.54, 13.32], [6.14, 4.33, 15.53], [6.12, 2.75, 17.75], [4.75, 3.53, 19.96], [6.12, 4.32, 22.2], [6.12, 2.75, 24.41], [6.12, -1.96, 2.23], [6.12, -0.39, 4.45], [4.76, -1.18, 6.68], [6.12, -1.96, 8.9], [6.12, -0.4, 11.11], [4.75, -1.18, 13.32], [6.12, -0.4, 15.54], [6.12, -1.96, 17.75], [4.76, -1.18, 19.96], [6.12, -0.39, 22.2], [6.12, -1.96, 24.41], [7.48, 0.39, 2.24], [7.48, 1.96, 4.45], [6.12, 1.18, 6.67], [7.48, 0.39, 8.9], [7.48, 1.96, 11.11], [6.12, 1.18, 13.32], [7.49, 1.96, 15.54], [7.48, 0.39, 17.75], [6.12, 1.18, 19.98], [7.48, 1.96, 22.2], [7.48, 0.39, 24.41], [8.84, 2.75, 2.23], [8.84, 4.32, 4.44], [7.48, 3.53, 6.67], [8.84, 2.75, 8.9], [8.84, 4.34, 11.14], [7.49, 3.56, 13.32], [8.84, 4.34, 15.51], [8.84, 2.75, 17.75], [7.48, 3.53, 19.98], [8.84, 4.32, 22.2], [8.84, 2.75, 24.41], [8.84, -1.96, 2.23], [8.84, -0.39, 4.45], [7.48, -1.18, 6.67], [8.84, -1.97, 8.9], [8.84, -0.42, 11.12], [7.5, -1.21, 13.32], [8.84, -0.42, 15.53], [8.84, -1.96, 17.75], [7.48, -1.18, 19.98], [8.84, -0.39, 22.2], [8.84, -1.96, 24.42], [10.2, 0.39, 2.23], [10.2, 1.96, 4.45], [8.84, 1.18, 6.68], [10.2, 0.39, 8.9], [10.19, 1.96, 11.11], [8.84, 1.17, 13.32], [10.19, 1.96, 15.54], [10.2, 0.39, 17.75], [8.84, 1.18, 19.96], [10.2, 1.96, 22.2], [10.2, 0.39, 24.41], [11.56, 2.75, 2.24], [11.56, 4.32, 4.45], [10.2, 3.53, 6.67], [11.55, 2.75, 8.9], [11.54, 4.33, 11.12], [10.18, 3.56, 13.32], [11.54, 4.33, 15.53], [11.55, 2.75, 17.75], [10.2, 3.53, 19.98], [11.56, 4.32, 22.2], [11.56, 2.75, 24.41], [11.56, -1.96, 2.23], [11.56, -0.39, 4.45], [10.2, -1.18, 6.67], [11.56, -1.96, 8.9], [11.56, -0.4, 11.11], [10.18, -1.2, 13.32], [11.56, -0.4, 15.54], [11.56, -1.96, 17.75], [10.2, -1.18, 19.98], [11.56, -0.39, 22.2], [11.56, -1.96, 24.41], [12.92, 0.39, 2.24], [12.92, 1.96, 4.45], [11.56, 1.18, 6.67], [12.92, 0.4, 8.9], [12.92, 1.97, 11.11], [11.56, 1.18, 13.32], [12.92, 1.96, 15.54], [12.92, 0.4, 17.75], [11.56, 1.18, 19.98], [12.92, 1.96, 22.2], [12.91, 0.39, 24.41], [15.64, 0.39, 2.23], [15.63, 1.96, 4.44], [14.28, 1.18, 6.67], [15.64, 0.39, 8.9], [15.66, 1.95, 11.14], [14.31, 1.17, 13.32], [15.66, 1.95, 15.51], [15.64, 0.39, 17.75], [14.28, 1.18, 19.98], [15.64, 1.96, 22.2], [15.63, 0.39, 24.42]], "top_of_the_easiest_route_A": [[0.68, 1.18, 0.0], [3.4, 1.18, 0.0], [4.76, 3.53, 0.0], [4.76, -1.18, 0.0], [6.12, 1.18, 0.0], [7.48, 3.53, 0.0], [7.48, -1.18, 0.0], [8.84, 1.18, 0.0], [10.2, 3.53, 0.0], [10.2, -1.18, 0.0], [11.56, 1.18, 0.0], [14.27, 1.18, 0.0], [2.04, 0.39, 2.23], [2.04, 1.96, 4.44], [0.68, 1.18, 6.67], [2.04, 0.39, 8.89], [2.02, 1.93, 11.18], [2.02, 1.92, 15.46], [2.03, 0.39, 17.75], [0.68, 1.18, 19.98], [2.04, 1.96, 22.2], [2.04, 0.39, 24.42], [4.76, 0.39, 2.23], [4.76, 1.96, 4.44], [3.4, 1.18, 6.67], [4.75, 0.4, 8.9], [4.79, 1.98, 11.09], [3.6, 1.3, 13.32], [4.79, 1.98, 15.56], [4.75, 0.4, 17.74], [3.4, 1.18, 19.98], [4.76, 1.96, 22.2], [4.76, 0.39, 24.41], [6.12, 2.75, 2.23], [6.12, 4.32, 4.44], [4.75, 3.53, 6.68], [6.13, 2.75, 8.88], [6.12, 4.34, 11.1], [4.8, 3.57, 13.32], [6.13, 4.34, 15.54], [6.13, 2.76, 17.76], [4.75, 3.53, 19.97], [6.12, 4.32, 22.2], [6.12, 2.75, 24.41], [6.12, -1.96, 2.23], [6.12, -0.39, 4.45], [4.76, -1.18, 6.68], [6.12, -1.96, 8.89], [6.11, -0.4, 11.11], [4.77, -1.19, 13.32], [6.11, -0.4, 15.54], [6.12, -1.96, 17.75], [4.76, -1.18, 19.96], [6.12, -0.39, 22.2], [6.12, -1.96, 24.41], [7.48, 0.39, 2.23], [7.48, 1.96, 4.44], [6.12, 1.17, 6.68], [7.48, 0.39, 8.9], [7.5, 1.95, 11.1], [6.17, 1.19, 13.32], [7.5, 1.95, 15.54], [7.48, 0.39, 17.75], [6.11, 1.17, 19.97], [7.48, 1.96, 22.2], [7.48, 0.39, 24.41], [8.84, 2.75, 2.23], [8.84, 4.32, 4.44], [7.48, 3.53, 6.65], [8.84, 2.74, 8.88], [8.8, 4.29, 11.05], [7.47, 3.53, 13.32], [8.8, 4.29, 15.6], [8.84, 2.74, 17.77], [7.48, 3.53, 19.99], [8.84, 4.32, 22.2], [8.84, 2.75, 24.42], [8.84, -1.96, 2.23], [8.84, -0.4, 4.44], [7.48, -1.18, 6.67], [8.84, -1.97, 8.91], [8.84, -0.41, 11.12], [7.51, -1.18, 13.32], [8.84, -0.41, 15.53], [8.84, -1.97, 17.74], [7.48, -1.18, 19.97], [8.84, -0.4, 22.2], [8.84, -1.96, 24.41], [10.2, 0.39, 2.23], [10.2, 1.96, 4.44], [8.84, 1.17, 6.66], [10.2, 0.39, 8.9], [10.2, 1.96, 11.12], [8.88, 1.2, 13.32], [10.2, 1.96, 15.53], [10.2, 0.39, 17.75], [8.84, 1.17, 19.98], [10.2, 1.96, 22.2], [10.2, 0.39, 24.41], [11.55, 2.75, 2.23], [11.56, 4.32, 4.44], [10.2, 3.53, 6.67], [11.56, 2.76, 8.91], [11.51, 4.32, 11.18], [9.67, 4.8, 13.32], [11.52, 4.31, 15.47], [11.55, 2.76, 17.74], [10.2, 3.53, 19.98], [11.56, 4.32, 22.2], [11.55, 2.75, 24.41], [11.56, -1.96, 2.23], [11.55, -0.39, 4.45], [10.2, -1.17, 6.68], [11.56, -1.97, 8.9], [11.55, -0.4, 11.11], [10.19, -1.16, 13.32], [11.55, -0.4, 15.54], [11.56, -1.97, 17.74], [10.2, -1.17, 19.97], [11.55, -0.39, 22.2], [11.55, -1.96, 24.41], [12.91, 0.39, 2.24], [12.91, 1.96, 4.44], [11.56, 1.18, 6.67], [12.91, 0.4, 8.89], [12.9, 1.97, 11.12], [11.57, 1.21, 13.32], [12.9, 1.97, 15.53], [12.91, 0.4, 17.75], [11.56, 1.18, 19.97], [12.91, 1.96, 22.2], [12.91, 0.39, 24.41], [15.63, 0.39, 2.23], [15.63, 1.96, 4.44], [14.27, 1.18, 6.66], [15.63, 0.4, 8.88], [15.64, 1.96, 11.12], [14.31, 1.2, 13.32], [15.64, 1.96, 15.53], [15.63, 0.4, 17.77], [14.27, 1.18, 19.98], [15.63, 1.96, 22.2], [15.63, 0.39, 24.41]]}, "run_times": ["search for forms and paths on the learned potential PET-MAD, 2 runs (143 to 145 atoms): 188 to 1,092 s each on 16 vCPUs (AMD EPYC).", "r²SCAN relaxations of forms, paths and saddles in the DFT code, 8 runs (143 to 145 atoms): 535 to 1,735 s each on 16 vCPUs (AMD EPYC, Intel Xeon).", "search for forms and paths on the learned potential PET-MAD, 10 runs (107 to 145 atoms): 2 to 502 s each on 8 vCPUs (AMD EPYC, Intel Xeon).", "r²SCAN single point, with a search for lower electronic states, in the DFT code, 15 runs (107 to 145 atoms): 40 to 76 s each on one H200.", "PBEsol stresses of the perfect crystal, for its lattice, in the DFT code (1 atoms): 5 s on 16 vCPUs (AMD EPYC).", "PBEsol single point, with a search for lower electronic states, in the DFT code, 7 runs (143 to 145 atoms): 24 to 35 s each on one H200.", "RPBE stresses of the perfect crystal, for its lattice, in the DFT code (1 atoms): 5 s on 16 vCPUs (AMD EPYC).", "RPBE single point, with a search for lower electronic states, in the DFT code, 7 runs (143 to 145 atoms): 25 to 31 s each on one H200.", "r²SCAN relaxations of forms, paths and saddles in the DFT code, 5 runs (107 to 109 atoms): 592 to 1,720 s each on 8 vCPUs (AMD EPYC).", "PBEsol single point, with a search for lower electronic states, in the DFT code, 5 runs (107 to 109 atoms): 218 to 242 s each on 8 vCPUs (AMD EPYC, Intel Xeon).", "RPBE single point, with a search for lower electronic states, in the DFT code, 5 runs (107 to 109 atoms): 185 to 425 s each on 8 vCPUs (AMD EPYC).", "r²SCAN single point, with a search for lower electronic states, in the DFT code (109 atoms): 43 s on one H100."]}